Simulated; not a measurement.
{"series": "Selective deposition: WOCl₄ [tetrachlorooxotungsten] on a layer of SiMe₃(NMe₂) [(dimethylamino)trimethylsilane] on each surface", "what_changes": "the surface", "about": "These values are gathered from the members' own records, and the series may have further members that aren't given here. A pair of members is compared in the methods that have both. The methods disagree on it if two put it in opposite orders, each by more than any stated margin, and it's otherwise too close to tell if one is within that margin. Signs are counted likewise. A percentage is null where the mean size is within the margin. Agreement between methods doesn't show that they're right.", "quantities": [{"quantity": "the whole precursor's adsorption energy on the full layer, in eV", "methods_and_checks": ["Plane-wave PAW DFT on slabs in the DFT code. Learned potentials proposed the structures, r²SCAN+rVV10 converged them, and any other method is a single point on those. Energies have no zero-point terms. Each member has the fastest of its searched reactions, by transition-state theory at 250 °C and 10 Pa, so the sort can change along the series. A product can fall back until its by-product leaves, or until a further step uses it up, which is assumed to take a second. An H atom that splits off an arriving molecule on a metal is assumed not to return. The layer is one packing in a small periodic cell, on an ideal slab, and a missing molecule repeats in every cell. A real layer has a range of gaps, and boundaries and dirt, and can spread aside to make room. A co-reactant can also change it, as by hydrolysing a silane's remaining ligands. So these numbers don't say whether a real film grows. No barrier in a layer has been checked against a measurement. Forty cases on layers were searched again, from another seed and with twice the effort. In r²SCAN+rVV10, 76 bound states moved by 0.06 eV on average (5% of the binding), and three were lower by 0.2 to 0.9 eV. 126 reactions' tops moved by 0.15 eV (13% of their mean distance from the gas's level): 12 were lower by 0.2 to 1.3 eV, and 14 higher by 0.2 to 1.0. So the fastest rate at 250 °C moved over a hundredfold on 17 of 75 faces. Both searches share their potentials and their rules for sites, and can miss the same path. These are calculated steps on ideal slabs, and no forecast of whether or where a film grows, even where the methods agree. A rule that we built on such steps called 22 of 50 published cases of selective deposition rightly (44%), where always saying “no selectivity” gets 25."], "members": [{"member": "amorphous Al₂O₃ with 7.2 OH per nm²", "r²SCAN+rVV10": -0.7, "rev-vdW-DF2": -0.57, "optB88-vdW": -0.88, "HSE06-D3(BJ)": -0.88}, {"member": "bare W(110)", "r²SCAN+rVV10": -2.35, "rev-vdW-DF2": -1.81, "optB88-vdW": -1.94}], "agreement": {"margin": 0.1, "all methods": {"on_each_member's_sign": {"agree": 2, "disagree": 0}, "on_each_pair's_order": {"agree": 1, "disagree": 0}}, "rev-vdW-DF2 against r²SCAN+rVV10": {"on_each_member's_sign": {"agree": 2, "disagree": 0}, "on_each_pair's_order": {"agree": 1, "disagree": 0}, "mean_difference": 0.335, "mean_absolute_difference_as_percent_of_the_mean_size": 22.0, "mean_absolute_difference_in_changes_between_members_as_percent_of_their_mean_size": 24.8}, "optB88-vdW against r²SCAN+rVV10": {"on_each_member's_sign": {"agree": 2, "disagree": 0}, "on_each_pair's_order": {"agree": 1, "disagree": 0}, "mean_difference": 0.115, "mean_absolute_difference_as_percent_of_the_mean_size": 19.3, "mean_absolute_difference_in_changes_between_members_as_percent_of_their_mean_size": 35.8}}}, {"quantity": "the whole precursor's adsorption energy on the layer with one molecule missing, in eV", "methods_and_checks": ["Plane-wave PAW DFT on slabs in the DFT code. Learned potentials proposed the structures, r²SCAN+rVV10 converged them, and any other method is a single point on those. Energies have no zero-point terms. Each member has the fastest of its searched reactions, by transition-state theory at 250 °C and 10 Pa, so the sort can change along the series. A product can fall back until its by-product leaves, or until a further step uses it up, which is assumed to take a second. An H atom that splits off an arriving molecule on a metal is assumed not to return. The layer is one packing in a small periodic cell, on an ideal slab, and a missing molecule repeats in every cell. A real layer has a range of gaps, and boundaries and dirt, and can spread aside to make room. A co-reactant can also change it, as by hydrolysing a silane's remaining ligands. So these numbers don't say whether a real film grows. No barrier in a layer has been checked against a measurement. Forty cases on layers were searched again, from another seed and with twice the effort. In r²SCAN+rVV10, 76 bound states moved by 0.06 eV on average (5% of the binding), and three were lower by 0.2 to 0.9 eV. 126 reactions' tops moved by 0.15 eV (13% of their mean distance from the gas's level): 12 were lower by 0.2 to 1.3 eV, and 14 higher by 0.2 to 1.0. So the fastest rate at 250 °C moved over a hundredfold on 17 of 75 faces. Both searches share their potentials and their rules for sites, and can miss the same path. These are calculated steps on ideal slabs, and no forecast of whether or where a film grows, even where the methods agree. A rule that we built on such steps called 22 of 50 published cases of selective deposition rightly (44%), where always saying “no selectivity” gets 25."], "members": [{"member": "amorphous Al₂O₃ with 7.2 OH per nm²", "r²SCAN+rVV10": -1.34, "rev-vdW-DF2": -1.12, "optB88-vdW": -1.45, "HSE06-D3(BJ)": -1.53, "ωB97M-V": -1.44}, {"member": "bare W(110)", "r²SCAN+rVV10": -4.8, "rev-vdW-DF2": -4.17, "optB88-vdW": -4.18}], "agreement": {"margin": 0.1, "all methods": {"on_each_member's_sign": {"agree": 2, "disagree": 0}, "on_each_pair's_order": {"agree": 1, "disagree": 0}}, "rev-vdW-DF2 against r²SCAN+rVV10": {"on_each_member's_sign": {"agree": 2, "disagree": 0}, "on_each_pair's_order": {"agree": 1, "disagree": 0}, "mean_difference": 0.425, "mean_absolute_difference_as_percent_of_the_mean_size": 13.8, "mean_absolute_difference_in_changes_between_members_as_percent_of_their_mean_size": 11.8}, "optB88-vdW against r²SCAN+rVV10": {"on_each_member's_sign": {"agree": 2, "disagree": 0}, "on_each_pair's_order": {"agree": 1, "disagree": 0}, "mean_difference": 0.255, "mean_absolute_difference_as_percent_of_the_mean_size": 11.9, "mean_absolute_difference_in_changes_between_members_as_percent_of_their_mean_size": 21.1}}}]}